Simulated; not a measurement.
{"reaction": "TaHI4 + H2 → TaH2I3 + HI", "what": "Hydrogenolysis in the gas: one H of H2 takes the place of I on Ta, and that leaves with the other.", "about": "One reaction of two uncharged molecules in the gas. The first is a precursor for atomic layer or chemical vapour deposition, a fragment of one or the product of its earlier exchanges, and the other a co-reactant, etchant, by-product or radical that it may meet. Such reactions run where doses overlap, and are only analogues of those on a surface. The reaction was listed by rule, so the same pair may react faster in another way, and its molecules may never have been made. Each is taken as a monomer, though some, such as BH3 and many of Al's, dimerise. Formulas show which atoms are joined, and no multiple bonds.", "method": {"program": "PySCF 2.15.1, in Gaussian basis sets with density fitting. Elements beyond Kr have scalar-relativistic core potentials, and lighter ones no relativity.", "search": "The learned potential OrbMol-v2 searched each molecule's shapes, conformers and spins. It sought the path from random guesses with the bonds half made, and by drawing the free molecules together, and followed each saddle down on both sides. Isomers of one complex are taken to interconvert freely.", "structures": "The lowest few forms of each molecule and the lowest path's saddles were relaxed in ωB97X-D3(BJ), in def2-TZVP with def2-SVP on C and H. So were that path's intermediates, and the reactants' complex and the deepest one where the potential binds them by over 34 kJ/mol, in one whole spin. That functional also gave the harmonic vibrations (by finite differences), the dipoles, the Mayer bond orders and the Hirshfeld charges, whose free atoms are spherical, spin-restricted Hartree–Fock ones.", "energies": "Single points on those structures in def2-TZVPD, with no counterpoise correction. ωB97M-V is the main method, and each molecule has the spin that is lowest in it. Open shells are unrestricted, and so is a singlet saddle, pair's complex or molecule with a partly filled d shell, where ωB97X-D3(BJ) finds that lower. Those states were tested for stability only in that functional, from which the others start. The d⁰ molecules of Cr, Ru and Os were tested too, unless a doubt says otherwise, but are taken as open shells only where all four functionals prefer that by 8 kJ/mol or more, since exact exchange favours it. Other singlet molecules are restricted and untested. r²SCAN has no exact exchange, and usually puts barriers too low. Spin–orbit coupling is left out, but for the levels of free O, OH and halogen atoms, which are from separate first-order PBE0 runs in our DFT code.", "CCSD(T)": "On restricted Hartree–Fock orbitals with a frozen core, in def2-TZVPP, plus MP2's change on going to def2-QZVPP. It isn't extrapolated to a complete basis. Transition metals' outer s and p shells, and the d shells of Ga to Br and In to I, are correlated in these valence bases with no counterpoise correction, which overbinds their saddles and complexes (by up to 26 kJ/mol, or 39%, in a few tests in MP2).", "thermal_terms": "Ideal gases at 1 bar, of rigid rotors with unscaled harmonic vibrations, each in one conformer. The entropy of modes under about 100 cm⁻¹ is damped by Grimme's formula. All the methods share these terms.", "rates": "Transition-state theory from the free reactants over each saddle, with Eckart's tunnelling. That is in series with their meeting, as hard spheres 5 Å across, and with the products' parting, by detailed balance with such a meeting (or for a single product, with its falling apart at kT/h). They're forward rates, in the limit of high pressure, with any complex in a steady state. An error of 10 kJ/mol changes one eightfold at 300 °C. The shared entropies' error can be tenfold too, and isn't in the spread."}, "known_errors": ["Against measurements on small molecules, ωB97M-V missed three of our five marks. Its reaction enthalpies are off by 7 kJ/mol on average (8%) in 27 cases with no transition metal, which passed, and by 20 (24%) in 14 with one, which missed. Its 16 rates of abstraction are off threefold on average, which passed. Its 12 other rates are off twentyfold, and their changes between like cases by 106%, which missed. The worst are its only two of transition metals: Ti(NMe2)4 with NH3 is ten million times too slow, for no known reason, and Fe(CO)4 with H2, which changes spin, 20,000 times too fast. Its 20 activation energies are off by 7 kJ/mol (42%), which missed. In that order CCSD(T), which lacks that Ti case, is off by 6%, 16%, elevenfold, eightfold and 21%. Four more cases have no calculated rate. Nearly all the rates are of silanes and germanes, and none is of Mo, W, Ru, Rh or Ir, nor of an exchange between centres, a silylation, an addition to an oxo or a transfer of O.", "In 47 random cases with a rate, most of them small, a separate search from other random starts gave one over ten times higher in 1 (2%), by 300,000 times, and over ten times lower in 2.", "DFT refines only the potential's lowest saddle for a stage, unless that fails. "], "molecules": {"TaHI4": {"spin": "singlet", "reacting_bonds": ["Ta–I 2.59 Å, order 1.26"], "charges_e": ["Ta +0.34"], "dipole_D": 0.78, "symmetry_number": 2}, "H2": {"spin": "singlet", "reacting_bonds": ["H–H 0.76 Å, order 1.00"], "dipole_D": 0.0, "symmetry_number": 2}, "TaH2I3": {"spin": "singlet", "reacting_bonds": ["Ta–H 1.74 Å, order 0.97"], "charges_e": ["Ta +0.38"], "dipole_D": 0.77, "symmetry_number": 2}, "HI": {"spin": "singlet", "reacting_bonds": ["H–I 1.61 Å, order 0.99"], "dipole_D": 0.51, "symmetry_number": 1}}, "reaction_enthalpy_at_298_K_kJ_mol": {"ωB97M-V": 113.1, "PW6B95-D3(BJ)": 130.0, "PBE0-D3(BJ)": 124.9, "r²SCAN-D4": 126.2, "CCSD(T)": 126.4, "range": "16.9 kJ/mol, 14% of their mean size", "signs": "agree"}, "of_which_zero_point_kJ_mol": 5.0, "reaction_entropy_at_298_K_J_mol_K": 34.9, "ωB97M-V_reaction_free_energy_at_1_bar_kJ_mol": {"100 °C": 99.6, "200 °C": 95.7, "300 °C": 91.9, "400 °C": 88.1}, "paths": [{"whole_spin": "singlet", "tries": 192, "path": "The lowest found. A lower one may exist.", "stages": [{"saddle_between": "the reactants' complex and the products' complex, by descents in DFT", "imaginary_mode_cm-1": "568i", "enthalpy_over_the_free_reactants_at_298_K_kJ_mol": {"ωB97M-V": 117.5, "PW6B95-D3(BJ)": 125.8, "PBE0-D3(BJ)": 120.7, "r²SCAN-D4": 130.5, "CCSD(T)": 122.1, "range": "13.0 kJ/mol, 11% of their mean size", "signs": "agree"}, "of_which_zero_point_kJ_mol": 6.0, "entropy_at_298_K_J_mol_K": -104.1, "parting": ["Ta–I 3.05 Å, order 0.45", "H–H 1.58 Å, order 0.04"], "forming": ["Ta–H 1.77 Å, order 0.87", "H–I 1.64 Å, order 0.84"], "charge_on_the_first_reactants_atoms_e": 0.02, "structure_Å": "Ta 0.00 0.00 0.00; H -0.22 1.05 1.37; I -0.18 -0.13 -2.63; I -1.44 -1.90 0.94; I 1.00 2.83 -0.57; I 2.44 -0.39 0.89; H -1.38 1.11 -0.13; H -0.60 2.42 -0.53"}]}], "rates": {"°C": [100, 200, 300, 400], "log10_rate_constant_cm3_per_molecule_and_s": {"ωB97M-V": [-28.3, -24.7, -22.4, -20.7], "PW6B95-D3(BJ)": [-29.5, -25.7, -23.1, -21.4], "PBE0-D3(BJ)": [-28.8, -25.1, -22.7, -21.0], "r²SCAN-D4": [-30.1, -26.1, -23.5, -21.7], "CCSD(T)": [-29.0, -25.2, -22.8, -21.1], "range": [1.8, 1.4, 1.1, 1.0]}, "ωB97M-V_log10_chance_per_collision": [-19.5, -15.9, -13.6, -12.0], "ωB97M-V_limited_at_300_°C_by": "a saddle", "ωB97M-V_tunnelling_factor_at_the_highest_saddle": [1.2, 1.1, 1.1, 1.1]}, "run_times": ["search over shapes, conformers and spins, with the learned potential OrbMol-v2, 4 runs (2 to 6 atoms): 7 to 24 s each on 4 vCPUs (AMD EPYC, Intel Xeon).", "ωB97X-D3(BJ) relaxations and vibrations, and single points in four functionals, in PySCF, 3 runs (6 atoms): 465 to 664 s each on 8 vCPUs (AMD EPYC, Intel Xeon).", "ωB97X-D3(BJ) relaxations and vibrations, and single points in four functionals, in PySCF, 2 runs (2 atoms): 8 to 11 s each on 4 vCPUs (AMD EPYC).", "search for a reaction's path, with the learned potential OrbMol-v2, 2 runs (8 atoms): 198 to 260 s each on 16 vCPUs (AMD EPYC).", "ωB97X-D3(BJ) saddle search and vibrations, and single points in four functionals, in PySCF (8 atoms): 2,065 s on 8 vCPUs (Intel Xeon).", "CCSD(T) in a triple-zeta basis, and MP2 in that and a quadruple-zeta one, in PySCF, 3 runs (6 to 8 atoms): 764 to 2,697 s each on 16 vCPUs (AMD EPYC, Intel Xeon).", "CCSD(T) in a triple-zeta basis, and MP2 in that and a quadruple-zeta one, in PySCF, 2 runs (2 atoms): 4 to 5 s each on 4 vCPUs (AMD EPYC).", "search for forms with the ligands in other places, with the learned potential OrbMol-v2 (6 atoms): 19 s on 4 vCPUs (Intel Xeon)."]}